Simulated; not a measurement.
{"material": "P4₂/mcm AgTaF₆(102) on P3₁21 GeO₂(10-11)", "family": "junctions of semiconductors and insulators", "design": {"substrate": "GeO2 P3_121", "film": "AgTaF6", "fit": 1}, "method": "One abrupt interface between two stoichiometric slabs in vacuum, at 0 K, with the film strained to the substrate. Indices are on the axes of each space group's standard setting. Each crystal was relaxed beforehand in r²SCAN+rVV10 in VASP. The learned potential PET-MAD ranked its faces and endings, and with D3 chose the arrangement, and but for magnetic metals and some other magnets set the film's thinning and inner displacements and each slab's far face, which DFT holds as they are. r²SCAN+rVV10 in our DFT code (PAW, 480 eV, dipole correction) relaxed up to 6 Å on each side of the interface, and the same atoms of each slab alone, for up to three pairs of endings. The values are those of the pair with the highest work of separation less the cost of its two cuts, which is the potential's less what the bare slabs gain in DFT. That pair's bare substrate is then looked up in a table, made once beforehand, of the slabs that this library's calculations relaxed for the same cut of that face. The lowest in the same cell and on the same k-mesh is taken, unless one on another mesh, or in a smaller cell that tiles this one, is clearly lower. Any with more paired anions is passed over. The table's slab is run as it stands, in this cell and on this k-mesh, and here it's 0.21 J/m² lower than the search's own. So the work of separation, the substrate's bare levels and the dipole are that slab's. The bare film is the search's own, and may not be its lowest. The film is then joined to that slab again, as it is wherever under 0.5 J/m² of work is left. On that build the new cell ends within 0.05 J/m² of the first, so the first is reported, with none of its values from that build. The field that carries the joined cell's band edges to the interface is still fitted with the search's own slab. Band edges are those of the unstrained bulk crystals in HSE06, plus any spin–orbit shift, lined up by the atoms' potentials in each slab's middle, and followed to the interface along any field there. The spin–orbit shifts of GeO₂ and AgTaF₆ are from r²SCAN in VASP. For AgTaF₆, VASP's first run ended with a residual of over 0.02 in its density, so the shifts are a second's, which left the kinetic energy's density unmixed. A bare slab's levels follow its field only until a band edge reaches the Fermi level, but the dipole follows it all the way, as the joined cell's levels do.", "check_against_measurements": {"summary": "The valence offsets were compared with published measurements on 103 pairs, whatever face was measured, and the conduction offsets on 40, many of them derived from measured gaps. They were 0.91 and 0.93 eV off (root mean square). Half of the valence offsets were within 0.38 eV, but 19 missed by over 1 eV, and the worst by 3.9 eV. Sorted afterwards, those with a face that is said to be made neutral by a partly filled plane, or with a warning of a field, did no better than predicting no change, and those with a gap of over 6 eV were about 1.2 eV off. The work and the dipole are unchecked. About a fifth of the library was added after this comparison: most of its magnets, ordered alloys and semimetals, every crystal of over 24 atoms, and those with Pr, Nd or a noble gas.", "properties": {"valence offset": {"bar": "missed, with a mean error in a change of 0.92 eV, against a bar of 0.35 and 1.76 for predicting no change", "least_change_taken_as_resolved": "0.95 eV"}, "conduction offset": {"bar": "missed, with a mean error in a change of 0.70 eV, against a bar of 0.35 and 1.42 for predicting no change", "least_change_taken_as_resolved": "0.95 eV"}}}, "warnings": ["Nothing tests how far the two crystals would react in time, or whether this interface could be grown. Other faces, endings or oxygen contents can give very different values."], "caution": "Some of these results are doubtful; see the notes after them.", "substrate": {"formula": "GeO2", "space_group": "P3_121", "lattice_lengths_A": [4.927, 4.927, 5.651], "face": "(10-11)", "cells_in_the_ending": 1, "outer_planes_before_relaxing": "O, GeO at 0.9 Å, GeO₂ at 1.3 Å, GeO at 1.8 Å", "on_the_relaxed_bare_face": "each element's outermost atom lies at a depth of 0.0 Å for O and 1.1 Å for Ge", "hse06_gap_eV": 5.43, "r2scan_rvv10_gap_without_spin_orbit_coupling_eV": 4.14, "spin_orbit_coupling_included": true, "bare_ionisation_energy_eV": 9.5, "bare_electron_affinity_eV": 4.06}, "film": {"formula": "AgTaF6", "space_group": "P4_2/mcm", "lattice_lengths_A": [4.951, 4.951, 9.277], "face": "(102)", "cells_in_the_ending": 1, "outer_planes_before_relaxing": "F₂, F₂ at 0.7 Å, F₂ at 1.3 Å, Ag₂Ta₂ at 1.6 Å (the cut goes through a plane of F₄, and leaves it partly filled, with F₂)", "on_the_relaxed_bare_face": "each element's outermost atom lies at a depth of 0.0 Å for F, 1.6 Å for Ta and 1.9 Å for Ag", "note": "The lattice lengths are the unstrained crystal's, and the bare levels the strained film's.", "hse06_gap_eV": 5.2, "r2scan_rvv10_gap_without_spin_orbit_coupling_eV": 3.81, "spin_orbit_coupling_included": true, "bare_ionisation_energy_eV": 8.53, "bare_electron_affinity_eV": 3.33}, "fit": "1 cell of AgTaF₆(102) on 2 of GeO₂(10-11), with [010] along [1-210], in 69.8 Å² and 204 atoms; the film is strained by +4.4% and −0.5% in the plane and −3.4% along its normal", "values": {"valence_offset_eV": 1.89, "conduction_offset_eV": 1.65, "work_of_separation_J_per_m2": 0.39, "shortest_distance_across_A": 1.74, "interface_dipole_eV": 0.89, "alignment": "staggered (type II), with the lower conduction edge in GeO₂ and the higher valence edge in AgTaF₆"}, "standard_errors": {"valence_offset_eV": 0.17, "conduction_offset_eV": 0.17, "work_of_separation_J_per_m2": 0.02, "shortest_distance_across_A": 0.34, "interface_dipole_eV": 0.17}, "definitions": {"valence_offset_eV": "The film's valence edge less the substrate's.", "conduction_offset_eV": "The film's conduction edge less the substrate's.", "work_of_separation_J_per_m2": "The energy to part the interface into two relaxed slabs, with the film still strained.", "shortest_distance_across_A": "The shortest distance between an atom of the substrate and one of the film.", "interface_dipole_eV": "How far joining raises the film's levels against the substrate's, from where a common vacuum level puts them.", "standard_errors": "Rough allowances for tied endings or joined cells, a field in a slab, charge in r²SCAN's bands or a semimetal's gap on the k-mesh. They aren't statistical, and leave out the method's own error."}, "search": ["the learned potential PET-MAD, with D3's dispersion, relaxed 32 placings, and has a work of separation of 0.54 J/m² for this one, against its own bare slabs", "GeO₂ ends, before relaxing and in one cell of its face, in O, GeO at 0.9 Å, GeO₂ at 1.3 Å, GeO at 1.8 Å", "AgTaF₆ ends, before relaxing and in one cell of its face, in F₂, F₂ at 0.7 Å, F₂ at 1.3 Å, Ag₂Ta₂ at 1.6 Å (the cut goes through a plane of F₄, and leaves it partly filled, with F₂)"], "other_endings": [], "bonding": "shortest distance across 1.74 Å (F–Ge, the film's atom first); contacts within 1.17 times their covalent radii and 0.7 Å of both atoms' shortest: F–Ge 2.9 per nm² at 1.74–1.80 Å, Ta–O 1.4 per nm² at 2.02 Å, Ag–O 2.9 per nm² at 2.23–2.46 Å", "structure": {"cell_A": [[4.927, 0.0, 0.0], [0.0, 14.162, 0.0], [0.0, 0.0, 53.76]], "symbols": "O O Ge O Ge O Ge O O O O Ge O Ge O Ge O O O O Ge O Ge O Ge O O O O Ge O Ge O Ge O O O O Ge O Ge O Ge O O O O Ge O Ge O Ge O O O O Ge O Ge O Ge O O O O Ge O Ge O Ge O O O O Ge O Ge O Ge O O O O Ge O Ge O Ge O O O O Ge O Ge O Ge O O O O Ge O Ge O Ge O O F F F F F F Ag Ag Ta Ta F F F F F F F F F F F F Ag Ag Ta Ta F F F F F F F F F F F F Ag Ag Ta Ta F F F F F F F F F F F F Ag Ag Ta Ta F F F F F F F F F F F F Ag Ag Ta Ta F F F F F F F F F F F F Ag Ag Ta Ta F F F F F F", "substrate_atoms": 108, "positions_from_the_learned_potential_A": [[1.52, 1.93, 6.86], [4.48, 4.03, 7.57], [3.96, 14.14, 8.96], [2.32, 5.78, 8.16], [0.6, 2.66, 8.01], [4.75, 6.81, 8.71], [3.93, 5.26, 8.61], [4.39, 1.62, 9.02], [1.4, 3.35, 9.5], [3.9, 4.8, 10.32], [1.8, 6.72, 10.92], [1.16, 2.75, 11.09], [2.0, 1.22, 11.39], [2.81, 5.28, 11.55], [4.5, 2.46, 11.78], [3.62, 1.0, 11.98], [1.73, 4.05, 12.12], [3.76, 5.78, 12.91], [3.76, 0.46, 13.62], [1.73, 2.19, 14.41], [3.56, 5.3, 14.58], [4.37, 3.77, 14.87], [2.73, 0.87, 14.97], [1.91, 5.05, 15.07], [1.1, 3.52, 15.35], [4.19, 6.62, 15.53], [3.76, 1.27, 16.32], [1.3, 3.04, 17.03], [4.19, 4.77, 17.81], [3.56, 0.79, 17.99], [1.91, 6.34, 18.28], [0.26, 3.44, 18.37], [1.91, 0.54, 18.47], [3.56, 6.09, 18.76], [4.19, 2.12, 18.93], [1.3, 3.85, 19.72], [3.76, 5.61, 20.43], [4.14, 0.27, 21.18], [1.1, 3.36, 21.39], [1.91, 1.85, 21.69], [2.76, 5.98, 21.8], [4.38, 3.11, 21.9], [3.56, 1.58, 22.18], [1.75, 4.66, 22.37], [3.79, 6.39, 23.16], [3.78, 1.04, 23.82], [1.91, 2.73, 24.81], [3.69, 5.93, 24.83], [4.52, 4.41, 25.11], [2.97, 1.37, 25.35], [2.08, 5.63, 25.45], [1.24, 4.1, 25.52], [1.83, 0.06, 25.74], [4.0, 1.63, 26.66], [3.99, 9.01, 6.86], [2.02, 11.11, 7.57], [1.49, 7.06, 8.96], [4.78, 12.87, 8.16], [3.07, 9.74, 8.01], [2.28, 13.89, 8.71], [1.46, 12.34, 8.61], [1.93, 8.7, 9.02], [3.87, 10.43, 9.5], [1.43, 11.88, 10.32], [4.27, 13.8, 10.92], [3.62, 9.83, 11.09], [4.47, 8.3, 11.39], [0.34, 12.36, 11.55], [2.04, 9.54, 11.78], [1.15, 8.08, 11.98], [4.19, 11.13, 12.12], [1.3, 12.86, 12.91], [1.3, 7.54, 13.62], [4.19, 9.28, 14.41], [1.1, 12.38, 14.58], [1.91, 10.85, 14.87], [0.26, 7.95, 14.97], [4.37, 12.13, 15.07], [3.56, 10.6, 15.35], [1.73, 13.71, 15.53], [1.3, 8.36, 16.32], [3.76, 10.12, 17.03], [1.73, 11.85, 17.81], [1.1, 7.87, 17.99], [4.37, 13.42, 18.28], [2.73, 10.52, 18.37], [4.37, 7.62, 18.47], [1.1, 13.17, 18.76], [1.73, 9.2, 18.93], [3.76, 10.93, 19.72], [1.3, 12.69, 20.43], [1.77, 7.32, 21.32], [3.62, 10.42, 21.39], [4.45, 8.91, 21.69], [0.24, 13.14, 21.74], [1.98, 10.16, 21.91], [1.16, 8.66, 22.25], [4.24, 11.76, 22.34], [1.26, 13.64, 23.04], [1.32, 8.19, 23.95], [4.08, 9.79, 24.43], [1.14, 13.07, 24.68], [1.92, 11.48, 24.66], [0.26, 8.69, 25.24], [4.41, 12.75, 25.16], [3.54, 11.26, 25.17], [4.27, 7.26, 25.83], [0.97, 9.38, 26.64], [1.1, 6.94, 46.89], [3.72, 14.02, 46.9], [1.01, 12.56, 46.07], [3.81, 5.48, 46.07], [0.76, 1.14, 45.64], [4.07, 8.22, 45.64], [2.62, 9.94, 44.96], [2.2, 2.86, 44.95], [4.65, 13.7, 45.31], [0.17, 6.62, 45.31], [3.57, 12.17, 44.92], [1.25, 5.08, 44.92], [3.35, 0.63, 44.36], [1.47, 7.71, 44.35], [4.2, 6.49, 43.6], [0.62, 13.57, 43.6], [0.82, 10.65, 43.58], [4.0, 3.57, 43.57], [1.24, 2.19, 42.77], [3.58, 9.27, 42.77], [0.98, 4.82, 42.19], [3.85, 11.9, 42.2], [2.45, 13.87, 42.07], [2.37, 6.79, 42.06], [4.85, 3.27, 41.88], [4.9, 10.35, 41.88], [3.8, 1.7, 41.63], [1.02, 8.78, 41.63], [3.52, 4.27, 40.97], [1.3, 11.36, 40.97], [3.95, 10.11, 40.25], [0.88, 3.03, 40.25], [0.88, 0.24, 40.28], [3.94, 7.32, 40.27], [1.3, 6.09, 39.56], [3.53, 13.16, 39.56], [0.95, 8.65, 38.91], [3.87, 1.57, 38.92], [2.55, 3.52, 38.63], [2.28, 10.6, 38.64], [4.87, 7.06, 38.63], [4.88, 14.14, 38.63], [3.86, 5.48, 38.34], [0.96, 12.56, 38.34], [3.52, 8.04, 37.7], [1.3, 0.97, 37.7], [3.95, 13.88, 36.98], [0.88, 6.8, 36.98], [0.88, 4.01, 37.01], [3.94, 11.09, 37.0], [1.3, 9.86, 36.29], [3.53, 2.77, 36.29], [0.95, 12.42, 35.64], [3.87, 5.34, 35.65], [2.55, 7.29, 35.36], [2.28, 0.21, 35.37], [4.87, 10.83, 35.36], [4.88, 3.75, 35.36], [3.86, 9.25, 35.07], [0.96, 2.17, 35.07], [3.52, 11.82, 34.43], [1.3, 4.74, 34.43], [3.95, 3.49, 33.71], [0.88, 10.57, 33.71], [0.88, 7.78, 33.74], [3.94, 0.7, 33.73], [1.3, 13.63, 33.02], [3.53, 6.54, 33.02], [0.93, 2.05, 32.28], [3.55, 9.09, 32.44], [2.31, 11.25, 31.95], [2.23, 4.18, 32.26], [4.86, 0.43, 32.05], [4.79, 7.69, 32.11], [3.93, 12.94, 31.81], [1.1, 6.28, 31.66], [3.47, 1.42, 31.26], [0.97, 9.03, 31.4], [3.96, 7.25, 30.45], [0.75, 0.11, 30.38], [1.84, 11.2, 29.6], [4.33, 4.55, 30.77], [1.9, 3.81, 29.9], [4.13, 9.54, 28.99], [1.05, 5.97, 28.74], [4.51, 12.01, 28.91], [4.46, 14.07, 27.86], [3.14, 7.45, 28.0], [0.23, 4.29, 29.14], [0.68, 10.49, 28.28], [4.7, 2.51, 29.04], [1.63, 8.92, 28.93], [3.74, 4.91, 28.03], [1.32, 11.91, 27.17], [3.69, 10.79, 26.88], [1.2, 3.79, 27.3]], "relaxed_positions_A": [[1.52, 1.93, 6.86], [4.48, 4.03, 7.57], [3.96, 14.14, 8.96], [2.32, 5.78, 8.16], [0.6, 2.66, 8.01], [4.75, 6.81, 8.71], [3.93, 5.26, 8.61], [4.39, 1.62, 9.02], [1.4, 3.35, 9.5], [3.9, 4.8, 10.32], [1.8, 6.72, 10.92], [1.16, 2.75, 11.09], [2.0, 1.22, 11.39], [2.81, 5.28, 11.55], [4.5, 2.46, 11.78], [3.62, 1.0, 11.98], [1.73, 4.05, 12.12], [3.76, 5.78, 12.91], [3.76, 0.46, 13.62], [1.73, 2.19, 14.41], [3.56, 5.3, 14.58], [4.37, 3.77, 14.87], [2.73, 0.87, 14.97], [1.91, 5.05, 15.07], [1.1, 3.52, 15.35], [4.19, 6.62, 15.53], [3.76, 1.27, 16.32], [1.3, 3.04, 17.03], [4.19, 4.77, 17.81], [3.56, 0.79, 17.99], [1.91, 6.34, 18.28], [0.26, 3.44, 18.37], [1.91, 0.54, 18.47], [3.56, 6.09, 18.76], [4.19, 2.12, 18.93], [1.3, 3.85, 19.72], [3.76, 5.61, 20.43], [4.15, 0.27, 21.15], [1.09, 3.36, 21.39], [1.91, 1.85, 21.66], [2.75, 6.0, 21.8], [4.37, 3.11, 21.9], [3.55, 1.57, 22.17], [1.74, 4.67, 22.36], [3.8, 6.43, 23.13], [3.77, 0.99, 23.78], [1.93, 2.73, 24.71], [3.74, 5.96, 24.8], [4.57, 4.44, 25.03], [2.99, 1.39, 25.32], [2.13, 5.63, 25.43], [1.28, 4.11, 25.46], [1.82, 0.1, 25.74], [4.03, 1.73, 26.58], [3.99, 9.01, 6.86], [2.02, 11.11, 7.57], [1.49, 7.06, 8.96], [4.78, 12.87, 8.16], [3.07, 9.74, 8.01], [2.28, 13.89, 8.71], [1.46, 12.34, 8.61], [1.93, 8.7, 9.02], [3.87, 10.43, 9.5], [1.43, 11.88, 10.32], [4.27, 13.8, 10.92], [3.62, 9.83, 11.09], [4.47, 8.3, 11.39], [0.34, 12.36, 11.55], [2.04, 9.54, 11.78], [1.15, 8.08, 11.98], [4.19, 11.13, 12.12], [1.3, 12.86, 12.91], [1.3, 7.54, 13.62], [4.19, 9.28, 14.41], [1.1, 12.38, 14.58], [1.91, 10.85, 14.87], [0.26, 7.95, 14.97], [4.37, 12.13, 15.07], [3.56, 10.6, 15.35], [1.73, 13.71, 15.53], [1.3, 8.36, 16.32], [3.76, 10.12, 17.03], [1.73, 11.85, 17.81], [1.1, 7.87, 17.99], [4.37, 13.42, 18.28], [2.73, 10.52, 18.37], [4.37, 7.62, 18.47], [1.1, 13.17, 18.76], [1.73, 9.2, 18.93], [3.76, 10.93, 19.72], [1.3, 12.69, 20.43], [1.74, 7.33, 21.3], [3.61, 10.44, 21.4], [4.43, 8.92, 21.69], [0.24, 13.14, 21.74], [1.96, 10.18, 21.89], [1.14, 8.68, 22.23], [4.22, 11.78, 22.33], [1.27, 13.64, 23.04], [1.32, 8.21, 23.92], [4.08, 9.84, 24.52], [1.12, 13.09, 24.68], [1.91, 11.52, 24.72], [0.3, 8.73, 25.26], [4.39, 12.79, 25.16], [3.52, 11.29, 25.28], [4.34, 7.27, 25.79], [1.11, 9.42, 26.59], [1.04, 6.95, 46.76], [3.66, 14.04, 46.77], [0.95, 12.58, 45.94], [3.75, 5.5, 45.94], [0.7, 1.15, 45.52], [4.01, 8.24, 45.51], [2.56, 9.96, 44.83], [2.14, 2.88, 44.82], [4.59, 13.72, 45.18], [0.11, 6.63, 45.18], [3.51, 12.18, 44.8], [1.19, 5.1, 44.79], [3.29, 0.65, 44.23], [1.41, 7.72, 44.23], [4.14, 6.51, 43.47], [0.56, 13.59, 43.48], [0.76, 10.66, 43.45], [3.94, 3.58, 43.45], [1.18, 2.21, 42.64], [3.52, 9.29, 42.64], [0.91, 4.84, 42.07], [3.79, 11.92, 42.07], [2.39, 13.88, 41.94], [2.31, 6.8, 41.94], [4.79, 3.28, 41.75], [4.84, 10.36, 41.75], [3.74, 1.72, 41.51], [0.96, 8.8, 41.51], [3.46, 4.29, 40.84], [1.24, 11.37, 40.84], [3.89, 10.13, 40.13], [0.82, 3.05, 40.12], [0.82, 0.25, 40.15], [3.88, 7.34, 40.15], [1.24, 6.1, 39.44], [3.47, 13.18, 39.44], [0.89, 8.67, 38.78], [3.81, 1.58, 38.79], [2.49, 3.54, 38.51], [2.22, 10.62, 38.51], [4.81, 7.08, 38.5], [4.82, 14.16, 38.5], [3.8, 5.49, 38.21], [0.9, 12.57, 38.22], [3.46, 8.06, 37.57], [1.24, 0.98, 37.57], [3.89, 13.9, 36.86], [0.82, 6.82, 36.85], [0.82, 4.03, 36.88], [3.88, 11.11, 36.88], [1.24, 9.87, 36.17], [3.47, 2.79, 36.17], [0.89, 12.44, 35.51], [3.81, 5.35, 35.52], [2.49, 7.31, 35.24], [2.22, 0.23, 35.24], [4.81, 10.85, 35.23], [4.82, 3.77, 35.23], [3.8, 9.26, 34.94], [0.9, 2.18, 34.95], [3.46, 11.83, 34.3], [1.24, 4.75, 34.3], [3.89, 3.5, 33.59], [0.82, 10.59, 33.58], [0.82, 7.8, 33.61], [3.88, 0.72, 33.61], [1.24, 13.64, 32.9], [3.47, 6.56, 32.9], [0.9, 2.07, 32.13], [3.42, 9.06, 32.33], [2.31, 11.24, 31.86], [2.21, 4.27, 32.16], [4.8, 0.46, 31.94], [4.72, 7.71, 31.99], [3.85, 12.99, 31.69], [1.07, 6.35, 31.51], [3.43, 1.47, 31.13], [0.78, 9.14, 31.25], [3.88, 7.19, 30.37], [0.69, 0.1, 30.25], [2.2, 11.03, 29.48], [4.35, 4.51, 30.7], [1.94, 3.84, 29.79], [4.27, 9.15, 28.59], [0.99, 5.93, 28.61], [4.69, 11.41, 29.47], [4.98, 14.26, 27.77], [3.08, 7.21, 27.9], [0.24, 4.24, 29.07], [0.83, 10.31, 28.38], [4.8, 2.43, 29.0], [1.74, 8.72, 28.96], [3.74, 4.76, 27.93], [1.06, 11.94, 27.34], [3.56, 10.94, 26.98], [1.22, 3.74, 27.22]], "largest_force_eV_per_A": 0.056}, "notes_on_the_results": {"warnings": ["Alone, the slab of GeO₂ has states deep in its gap, as a face that isn't fully reconstructed does. Its bare levels, the dipole and the work may therefore be far from a real surface's, and so may the line-up where the crystals hardly bond.", "AgTaF₆'s bare levels, and so the dipole, are those of its partly filled plane, and may be far from a real surface's. So may the line-up, where the crystals hardly bond.", "The joined cell has rearranged, moving an atom of Ag in AgTaF₆ by 2.7 Å, and another search could end elsewhere.", "The crystals have begun to react or mix, and the values include that. These atoms have lost at least half of their shortest bonds to their own crystal, and are bonded to the other: 1 F of AgTaF₆ (from Ta to Ge).", "Alone, the slab of GeO₂ has rearranged, moving an atom of O by 2.0 Å. Its bare levels are that slab's, and the work is measured against it.", "The two joined cells are within 0.1 J/m² of each other, so either may form. The standard errors allow half of the differences between their values.", "The comparison with measurements had each search's own bare slabs and joined cell, so it doesn't test a work that is found this way."]}, "run_times": ["structure search with the learned potential PET-MAD and D3 (204 atoms): 624 s on 16 vCPUs (AMD EPYC).", "r²SCAN+rVV10 potentials and edges of a bulk crystal in our DFT code, 2 runs (9 to 16 atoms): 4 to 7 s each on 16 vCPUs (AMD EPYC).", "HSE06 band edges of a bulk crystal in our DFT code, 2 runs (9 to 16 atoms): 9 s each on 16 vCPUs (AMD EPYC).", "r²SCAN+rVV10 relaxation of a slab in our DFT code, 3 runs (96 to 204 atoms): 110 to 2,112 s each on 16 vCPUs (AMD EPYC, Intel Xeon).", "r²SCAN+rVV10 single point of a slab in our DFT code, 3 runs (96 to 204 atoms): 57 to 457 s each on 16 vCPUs (Intel Xeon).", "r²SCAN+rVV10 single point of the table's slab in our DFT code (108 atoms): 56 s on 16 vCPUs (AMD EPYC).", "r²SCAN+rVV10 single point of a slab in our DFT code, 3 runs (108 to 204 atoms): 53 to 697 s each on 16 vCPUs (AMD EPYC, Intel Xeon).", "r²SCAN+rVV10 single point of a slab in our DFT code (96 atoms): 316 s on 8 vCPUs (Intel Xeon).", "potentials and band edges of a bulk crystal in our DFT code, in r²SCAN+rVV10, 2 runs (9 to 16 atoms): 4 to 7 s each on 16 vCPUs (AMD EPYC, Intel Xeon).", "search of a film's placings with the learned potential PET-MAD and D3 (204 atoms): 161 s on 16 vCPUs (AMD EPYC).", "r²SCAN+rVV10 relaxation of a slab in our DFT code (204 atoms): 564 s on 32 vCPUs (AMD EPYC).", "HSE06 band edges of GeO₂, at listed points and over the zone, in our DFT code (9 atoms): 12 s on 16 vCPUs (Intel Xeon).", "HSE06 band edges of AgTaF₆, at listed points and over the zone, in our DFT code (16 atoms): 19 s on 16 vCPUs (AMD EPYC)."]}